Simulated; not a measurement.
{"material": "Pnma Sb₂Se₃(100) on F-43m BeSe(100)", "family": "junctions of semiconductors and insulators", "design": {"substrate": "BeSe", "film": "Sb2Se3", "fit": 1}, "method": "One abrupt interface between two stoichiometric slabs in vacuum, at 0 K, with the film strained to the substrate. Indices are on the axes of each space group's standard setting. Each crystal was relaxed beforehand in r²SCAN+rVV10 in VASP. The learned potential PET-MAD ranked its faces and endings, and with D3 chose the arrangement, and but for magnetic metals and some other magnets set the film's thinning and inner displacements and each slab's far face, which DFT holds as they are. r²SCAN+rVV10 in our DFT code (PAW, 480 eV, dipole correction) relaxed up to 6 Å on each side of the interface, and the same atoms of each slab alone, for up to three pairs of endings. The values are those of the pair with the highest work of separation less the cost of its two cuts, which is the potential's less what the bare slabs gain in DFT. Band edges are those of the unstrained bulk crystals in HSE06, plus any spin–orbit shift from r²SCAN in VASP, lined up by the atoms' potentials in each slab's middle, and followed to the interface along any field there.", "check_against_measurements": {"summary": "The valence offsets were compared with published measurements on 103 pairs, whatever face was measured, and the conduction offsets on 40, many of them derived from measured gaps. They were 0.91 and 0.93 eV off (root mean square). Half of the valence offsets were within 0.38 eV, but 19 missed by over 1 eV, and the worst by 3.9 eV. Sorted afterwards, those with a face that is said to be made neutral by a partly filled plane, or with a warning of a field, did no better than predicting no change, and those with a gap of over 6 eV were about 1.2 eV off. The work and the dipole are unchecked. About a fifth of the library was added after this comparison: most of its magnets, ordered alloys and semimetals, every crystal of over 24 atoms, and those with Pr, Nd or a noble gas.", "properties": {"valence offset": {"bar": "missed, with a mean error in a change of 0.92 eV, against a bar of 0.35 and 1.76 for predicting no change", "least_change_taken_as_resolved": "0.95 eV"}, "conduction offset": {"bar": "missed, with a mean error in a change of 0.70 eV, against a bar of 0.35 and 1.42 for predicting no change", "least_change_taken_as_resolved": "0.95 eV"}}}, "known_limit": "Our DFT code often warns that a k-mesh, which is shifted off Γ, lacks the crystal's symmetry. For 107 bulk crystals with that warning, the HSE06 gaps were within 0.1 eV of VASP's. Its effect on the slabs is untested.", "warnings": ["Nothing tests how far the two crystals would react in time, or whether this interface could be grown. Other faces, endings or oxygen contents can give very different values."], "caution": "Some of these results are doubtful; see the notes after them.", "substrate": {"formula": "BeSe", "space_group": "F-43m", "lattice_lengths_A": [5.156, 5.156, 5.156], "face": "(100)", "cells_in_the_ending": 2, "outer_planes_before_relaxing": "Be, Se₂ at 1.3 Å, Be₂ at 2.6 Å", "on_the_relaxed_bare_face": "each element's outermost atom lies at a depth of 0.0 Å for Be and 0.1 Å for Se", "hse06_gap_eV": 3.34, "r2scan_rvv10_gap_without_spin_orbit_coupling_eV": 3.06, "spin_orbit_coupling_included": true, "bare_ionisation_energy_eV": 6.07, "bare_electron_affinity_eV": 2.74}, "film": {"formula": "Sb2Se3", "space_group": "Pnma", "lattice_lengths_A": [11.993, 3.991, 11.636], "face": "(100)", "cells_in_the_ending": 1, "outer_planes_before_relaxing": "Se, SbSe at 0.9 Å, SbSe at 2.0 Å, SbSe at 3.0 Å", "on_the_relaxed_bare_face": "each element's outermost atom lies at a depth of 0.0 Å for Se and 0.9 Å for Sb", "note": "The lattice lengths are the unstrained crystal's, and the bare levels the strained film's.", "hse06_gap_eV": 1.34, "r2scan_rvv10_gap_without_spin_orbit_coupling_eV": 1.12, "spin_orbit_coupling_included": true, "bare_ionisation_energy_eV": 5.43, "bare_electron_affinity_eV": 4.09}, "fit": "3 cells of Sb₂Se₃(100) on 10 of BeSe(100), with [001] along [02-1], in 132.9 Å² and 260 atoms; the film is strained by −0.9% and −3.7% in the plane and +2.6% along its normal", "values": {"valence_offset_eV": -0.22, "conduction_offset_eV": -2.22, "work_of_separation_J_per_m2": 0.35, "shortest_distance_across_A": 2.18, "interface_dipole_eV": -0.87, "alignment": "staggered (type II), with the lower conduction edge in Sb₂Se₃ and the higher valence edge in BeSe"}, "standard_errors": {}, "definitions": {"valence_offset_eV": "The film's valence edge less the substrate's.", "conduction_offset_eV": "The film's conduction edge less the substrate's.", "work_of_separation_J_per_m2": "The energy to part the interface into two relaxed slabs, with the film still strained.", "shortest_distance_across_A": "The shortest distance between an atom of the substrate and one of the film.", "interface_dipole_eV": "How far joining raises the film's levels against the substrate's, from where a common vacuum level puts them."}, "search": ["the learned potential PET-MAD, with D3's dispersion, relaxed 48 placings of 2 pairs of endings, and has a work of separation of 0.41 J/m² for this one", "BeSe(100) is made neutral by a partly filled outer plane, and ends, before relaxing and in 2 cells of its face, in Be, Se₂ at 1.3 Å, Be₂ at 2.6 Å", "Sb₂Se₃ ends, before relaxing and in one cell of its face, in Se, SbSe at 0.9 Å, SbSe at 2.0 Å, SbSe at 3.0 Å"], "other_endings": ["in the same DFT with BeSe ending in Se, Be₂ at 1.3 Å, Se₂ at 2.6 Å, which ranks 0.35 J/m² behind: valence offset +2.23 eV, conduction offset +0.24 eV, dipole +0.03 eV and work of separation 0.14 J/m², with a bare ionisation energy of 7.63 eV for BeSe and Se–Se nearest across (its joined cell's furthest atom, of Be, moved 0.51 Å)"], "bonding": "shortest distance across 2.18 Å (Se–Be, the film's atom first); contacts within 1.17 times their covalent radii and 0.7 Å of both atoms' shortest: Se–Be 2.3 per nm² at 2.18–2.38 Å", "structure": {"cell_A": [[-3.645, 10.936, 0.0], [-10.936, -3.645, 0.0], [0.0, 0.0, 56.0]], "symbols": "Be Se Se Be Be Se Se Be Be Se Se Be Be Se Se Be Be Se Se Be Be Se Se Be Be Se Se Be Be Se Se Be Be Se Se Be Be Se Se Be Be Se Se Be Be Se Se Be Be Se Se Be Be Se Se Be Be Se Se Be Be Se Se Be Be Se Se Be Be Se Se Be Be Se Se Be Be Se Se Be Be Se Se Be Be Se Se Be Be Se Se Be Be Se Se Be Be Se Se Be Be Se Se Be Be Se Se Be Be Se Se Be Be Se Se Be Be Se Se Be Be Se Se Be Be Se Se Be Be Se Se Be Be Se Se Be Be Se Se Be Se Sb Se Se Sb Sb Se Se Sb Se Se Sb Se Se Sb Sb Se Se Sb Se Se Sb Se Se Sb Sb Se Se Sb Se Se Sb Se Se Sb Sb Se Se Sb Se Se Sb Se Se Sb Sb Se Se Sb Se Se Sb Se Se Sb Sb Se Se Sb Se Se Sb Se Se Sb Sb Se Se Sb Se Se Sb Se Se Sb Sb Se Se Sb Se Se Sb Se Se Sb Sb Se Se Sb Se Se Sb Se Se Sb Sb Se Se Sb Se Se Sb Se Se Sb Sb Se Se Sb Se Se Sb Se Se Sb Sb Se Se Sb Se", "substrate_atoms": 140, "positions_from_the_learned_potential_A": [[-9.1, 5.47, 7.04], [-9.11, 3.48, 7.12], [-5.47, 3.81, 7.12], [-10.94, 3.65, 8.46], [-7.29, 3.64, 8.46], [-7.3, 5.47, 9.76], [-7.28, 1.82, 9.76], [-9.11, 5.47, 11.05], [-9.11, 1.82, 11.04], [-9.11, 3.65, 12.32], [-5.47, 3.65, 12.32], [-10.94, 3.65, 13.61], [-7.29, 3.65, 13.61], [-7.29, 5.47, 14.9], [-7.29, 1.82, 14.9], [-9.11, 5.47, 16.19], [-9.11, 1.82, 16.19], [-9.11, 3.65, 17.48], [-5.47, 3.65, 17.48], [-10.94, 3.62, 18.77], [-7.29, 3.66, 18.77], [-7.25, 5.49, 20.03], [-7.31, 1.81, 19.99], [-9.01, 5.49, 21.35], [-9.11, 1.84, 21.31], [-9.26, 3.66, 22.54], [-5.42, 3.59, 22.52], [-7.35, 3.45, 23.29], [-9.1, -1.82, 7.04], [-12.76, 7.12, 7.12], [-9.11, 7.46, 7.12], [-14.58, 7.29, 8.46], [-10.94, 7.29, 8.46], [-7.3, -1.82, 9.76], [-10.93, 5.47, 9.76], [-9.11, -1.82, 11.05], [-12.76, 5.47, 11.04], [-12.76, 7.29, 12.32], [-9.11, 7.29, 12.32], [-10.94, -3.65, 13.61], [-10.94, 7.29, 13.61], [-7.29, -1.82, 14.9], [-10.94, 5.47, 14.9], [-9.11, -1.82, 16.19], [-12.76, 5.47, 16.19], [-12.76, 7.29, 17.48], [-9.11, 7.29, 17.48], [-3.64, 10.93, 18.77], [-10.94, 7.32, 18.75], [-7.3, -1.84, 20.07], [-10.95, 5.54, 20.09], [-9.17, -1.85, 21.4], [-12.89, 5.47, 21.42], [-12.86, 7.28, 22.71], [-9.03, 7.27, 22.69], [-10.95, 7.06, 21.95], [-12.75, 1.82, 7.04], [-1.82, 3.48, 7.12], [-9.11, 0.17, 7.12], [-3.64, 3.65, 8.46], [-10.94, -0.0, 8.46], [-10.94, 1.82, 9.76], [-10.93, -1.83, 9.76], [-12.76, 1.82, 11.05], [-1.82, 1.82, 11.04], [-1.82, 3.65, 12.32], [-9.11, 0.0, 12.32], [-3.65, 3.65, 13.61], [-10.94, 0.0, 13.61], [-10.94, 1.82, 14.9], [-10.94, -1.82, 14.9], [-1.82, 5.47, 16.19], [-1.82, 1.82, 16.19], [-1.82, 3.65, 17.48], [-9.11, -0.0, 17.48], [-3.65, 3.68, 18.77], [-10.94, 0.01, 18.77], [-10.96, 1.82, 20.04], [-10.91, -1.82, 20.01], [-1.86, 5.49, 21.36], [-1.71, 1.78, 21.36], [-1.91, 3.6, 22.58], [-9.02, 0.02, 22.64], [-10.96, 0.51, 23.24], [-5.46, 9.12, 7.04], [-5.47, 7.12, 7.12], [-12.76, 3.81, 7.12], [-7.29, 7.29, 8.46], [-3.64, 7.29, 8.46], [-3.65, 9.11, 9.76], [-3.64, 5.47, 9.76], [-5.47, 9.11, 11.05], [-5.47, 5.47, 11.04], [-5.47, 7.29, 12.32], [-12.76, 3.65, 12.32], [-7.29, 7.29, 13.61], [-3.65, 7.29, 13.61], [-3.65, 9.11, 14.9], [-3.65, 5.47, 14.9], [-5.47, 9.11, 16.19], [-5.47, 5.47, 16.19], [-5.47, 7.29, 17.48], [-12.76, 3.65, 17.48], [-7.29, 7.27, 18.76], [-3.65, 7.28, 18.77], [-3.66, 9.1, 20.02], [-3.66, 5.47, 20.04], [-5.36, 9.09, 21.47], [-5.45, 5.5, 21.39], [-5.5, 7.28, 22.77], [-12.67, 3.64, 22.65], [-3.57, 7.34, 23.63], [-5.46, 1.82, 7.04], [-5.47, -0.17, 7.12], [-1.82, 0.17, 7.12], [-7.29, 0.0, 8.46], [-3.64, -0.0, 8.46], [-3.65, 1.82, 9.76], [-7.28, 9.11, 9.76], [-5.47, 1.82, 11.05], [-5.47, -1.82, 11.04], [-5.47, -0.0, 12.32], [-1.82, 0.0, 12.32], [-7.29, -0.0, 13.61], [-3.65, 0.0, 13.61], [-3.65, 1.82, 14.9], [-7.29, 9.11, 14.9], [-5.47, 1.82, 16.19], [-5.47, -1.82, 16.19], [-5.47, 0.0, 17.48], [-1.82, 0.0, 17.48], [-7.3, 0.0, 18.75], [-3.64, -0.02, 18.75], [-3.64, 1.76, 20.06], [-7.27, 9.14, 20.12], [-5.56, 1.77, 21.33], [-9.14, 9.09, 21.43], [-5.54, 0.0, 22.67], [-1.74, 0.01, 22.7], [-3.63, -0.0, 21.84], [-7.55, 9.17, 48.96], [-5.19, 8.15, 48.03], [-3.07, 1.78, 48.12], [-6.35, 5.57, 46.83], [-4.48, -0.06, 46.86], [-3.84, 4.1, 45.85], [-5.5, 9.1, 45.65], [-5.18, 2.05, 44.72], [-6.71, 6.66, 44.51], [-4.31, 5.51, 43.65], [-4.3, -0.57, 42.67], [-3.06, 1.76, 41.85], [-5.2, 8.17, 41.68], [-5.5, 3.01, 40.7], [-7.47, 8.89, 40.47], [-4.42, 5.79, 39.69], [-2.74, 0.75, 39.47], [-6.68, 6.53, 38.49], [-5.17, 2.0, 38.32], [-3.94, 4.33, 37.49], [-7.58, 9.19, 36.52], [-5.17, 8.07, 35.7], [-3.04, 1.66, 35.53], [-6.38, 5.61, 34.54], [-4.42, -0.28, 34.32], [-3.83, 4.04, 33.54], [-5.5, 9.08, 33.31], [-5.2, 2.1, 32.34], [-6.72, 6.62, 32.16], [-4.31, 5.51, 31.34], [-4.34, -0.56, 30.45], [-3.08, 1.85, 29.61], [-5.21, 8.21, 29.4], [-5.43, 3.02, 28.42], [-7.47, 9.04, 28.24], [-4.55, 6.0, 27.35], [-2.69, 0.65, 27.3], [-6.79, 6.53, 26.09], [-5.11, 2.11, 25.99], [-3.88, 4.49, 25.27], [-3.91, 10.38, 48.96], [-12.48, 5.72, 48.03], [-10.36, -0.65, 48.12], [-2.7, 6.78, 46.83], [-0.84, 1.16, 46.86], [-11.13, 1.67, 45.85], [-12.79, 6.67, 45.65], [-1.53, 3.26, 44.72], [-3.07, 7.87, 44.51], [-11.6, 3.08, 43.65], [-0.66, 0.64, 42.67], [-10.35, -0.67, 41.85], [-12.49, 5.74, 41.68], [-1.85, 4.23, 40.7], [-3.82, 10.11, 40.47], [-11.71, 3.36, 39.69], [-10.03, -1.68, 39.47], [-3.04, 7.74, 38.49], [-1.53, 3.21, 38.32], [-11.23, 1.9, 37.49], [-3.94, 10.41, 36.52], [-12.46, 5.64, 35.7], [-10.33, -0.77, 35.53], [-2.74, 6.82, 34.54], [-0.77, 0.94, 34.32], [-11.12, 1.61, 33.54], [-12.79, 6.65, 33.31], [-1.56, 3.31, 32.34], [-3.07, 7.84, 32.16], [-11.6, 3.08, 31.34], [-0.61, 0.67, 30.46], [-10.37, -0.55, 29.54], [-12.44, 5.68, 29.19], [-1.82, 4.2, 28.48], [-3.98, 10.3, 28.25], [-11.94, 3.9, 27.2], [-10.02, -1.75, 27.19], [-3.36, 7.99, 25.87], [-1.58, 3.3, 26.03], [-11.08, 1.71, 25.1], [-11.2, 7.95, 48.96], [-8.84, 6.93, 48.03], [-6.71, 0.57, 48.12], [-9.99, 4.35, 46.83], [-8.13, -1.27, 46.86], [-7.48, 2.88, 45.85], [-9.15, 7.89, 45.65], [-8.82, 0.83, 44.72], [-10.36, 5.44, 44.51], [-7.95, 4.29, 43.65], [-7.95, -1.79, 42.67], [-6.71, 0.55, 41.85], [-8.85, 6.96, 41.68], [-9.14, 1.8, 40.7], [-11.12, 7.68, 40.47], [-8.06, 4.58, 39.69], [-6.38, -0.47, 39.47], [-10.33, 5.31, 38.49], [-8.82, 0.78, 38.32], [-7.59, 3.11, 37.49], [-11.23, 7.98, 36.52], [-8.82, 6.86, 35.7], [-6.68, 0.45, 35.53], [-10.03, 4.39, 34.54], [-8.06, -1.49, 34.32], [-7.47, 2.82, 33.54], [-9.14, 7.87, 33.31], [-8.85, 0.88, 32.34], [-10.36, 5.41, 32.16], [-7.95, 4.29, 31.34], [-7.94, -1.8, 30.37], [-6.74, 0.61, 29.54], [-8.9, 6.98, 29.37], [-9.15, 1.7, 28.35], [-11.17, 7.88, 28.11], [-8.31, 5.01, 27.57], [-6.27, -0.47, 27.19], [-10.33, 5.49, 25.92], [-8.75, 0.6, 25.99], [-7.51, 3.0, 25.42]], "relaxed_positions_A": [[-9.1, 5.47, 7.04], [-9.11, 3.48, 7.12], [-5.47, 3.81, 7.12], [-10.94, 3.65, 8.46], [-7.29, 3.64, 8.46], [-7.3, 5.47, 9.76], [-7.28, 1.82, 9.76], [-9.11, 5.47, 11.05], [-9.11, 1.82, 11.04], [-9.11, 3.65, 12.32], [-5.47, 3.65, 12.32], [-10.94, 3.65, 13.61], [-7.29, 3.65, 13.61], [-7.29, 5.47, 14.9], [-7.29, 1.82, 14.9], [-9.11, 5.47, 16.19], [-9.11, 1.82, 16.19], [-9.11, 3.65, 17.48], [-5.47, 3.65, 17.48], [-10.94, 3.62, 18.77], [-7.29, 3.66, 18.77], [-7.25, 5.49, 20.04], [-7.31, 1.81, 20.0], [-9.02, 5.49, 21.35], [-9.11, 1.85, 21.31], [-9.27, 3.67, 22.55], [-5.42, 3.59, 22.54], [-7.35, 3.46, 23.29], [-9.1, -1.82, 7.04], [-12.76, 7.12, 7.12], [-9.11, 7.46, 7.12], [-14.58, 7.29, 8.46], [-10.94, 7.29, 8.46], [-7.3, -1.82, 9.76], [-10.93, 5.47, 9.76], [-9.11, -1.82, 11.05], [-12.76, 5.47, 11.04], [-12.76, 7.29, 12.32], [-9.11, 7.29, 12.32], [-10.94, -3.65, 13.61], [-10.94, 7.29, 13.61], [-7.29, -1.82, 14.9], [-10.94, 5.47, 14.9], [-9.11, -1.82, 16.19], [-12.76, 5.47, 16.19], [-12.76, 7.29, 17.48], [-9.11, 7.29, 17.48], [-3.64, 10.93, 18.77], [-10.94, 7.31, 18.76], [-7.3, -1.83, 20.07], [-10.95, 5.53, 20.09], [-9.16, -1.86, 21.4], [-12.87, 5.47, 21.4], [-12.87, 7.28, 22.74], [-9.0, 7.27, 22.72], [-10.94, 7.03, 22.13], [-12.75, 1.82, 7.04], [-1.82, 3.48, 7.12], [-9.11, 0.17, 7.12], [-3.64, 3.65, 8.46], [-10.94, -0.0, 8.46], [-10.94, 1.82, 9.76], [-10.93, -1.83, 9.76], [-12.76, 1.82, 11.05], [-1.82, 1.82, 11.04], [-1.82, 3.65, 12.32], [-9.11, 0.0, 12.32], [-3.65, 3.65, 13.61], [-10.94, 0.0, 13.61], [-10.94, 1.82, 14.9], [-10.94, -1.82, 14.9], [-1.82, 5.47, 16.19], [-1.82, 1.82, 16.19], [-1.82, 3.65, 17.48], [-9.11, 0.0, 17.48], [-3.65, 3.67, 18.77], [-10.94, -0.0, 18.77], [-10.96, 1.82, 20.04], [-10.92, -1.83, 20.03], [-1.86, 5.5, 21.34], [-1.72, 1.76, 21.37], [-1.92, 3.6, 22.58], [-9.02, 0.01, 22.66], [-10.96, 0.52, 23.21], [-5.46, 9.12, 7.04], [-5.47, 7.12, 7.12], [-12.76, 3.81, 7.12], [-7.29, 7.29, 8.46], [-3.64, 7.29, 8.46], [-3.65, 9.11, 9.76], [-3.64, 5.47, 9.76], [-5.47, 9.11, 11.05], [-5.47, 5.47, 11.04], [-5.47, 7.29, 12.32], [-12.76, 3.65, 12.32], [-7.29, 7.29, 13.61], [-3.65, 7.29, 13.61], [-3.65, 9.11, 14.9], [-3.65, 5.47, 14.9], [-5.47, 9.11, 16.19], [-5.47, 5.47, 16.19], [-5.47, 7.29, 17.48], [-12.76, 3.65, 17.48], [-7.29, 7.27, 18.76], [-3.65, 7.29, 18.77], [-3.67, 9.1, 20.04], [-3.66, 5.47, 20.05], [-5.37, 9.1, 21.47], [-5.44, 5.5, 21.39], [-5.49, 7.28, 22.79], [-12.65, 3.65, 22.65], [-3.56, 7.32, 23.61], [-5.46, 1.82, 7.04], [-5.47, -0.17, 7.12], [-1.82, 0.17, 7.12], [-7.29, 0.0, 8.46], [-3.64, -0.0, 8.46], [-3.65, 1.82, 9.76], [-7.28, 9.11, 9.76], [-5.47, 1.82, 11.05], [-5.47, -1.82, 11.04], [-5.47, 0.0, 12.32], [-1.82, 0.0, 12.32], [-7.29, 0.0, 13.61], [-3.65, 0.0, 13.61], [-3.65, 1.82, 14.9], [-7.29, 9.11, 14.9], [-5.47, 1.82, 16.19], [-5.47, -1.82, 16.19], [-5.47, 0.0, 17.48], [-1.82, 0.0, 17.48], [-7.3, 0.0, 18.75], [-3.64, -0.02, 18.75], [-3.64, 1.77, 20.07], [-7.27, 9.13, 20.12], [-5.55, 1.76, 21.33], [-9.15, 9.09, 21.43], [-5.57, -0.0, 22.71], [-1.73, 0.01, 22.75], [-3.64, 0.01, 21.98], [-7.54, 9.16, 48.94], [-5.18, 8.14, 48.01], [-3.05, 1.78, 48.1], [-6.33, 5.56, 46.82], [-4.47, -0.07, 46.84], [-3.82, 4.09, 45.83], [-5.48, 9.09, 45.63], [-5.16, 2.04, 44.7], [-6.7, 6.65, 44.5], [-4.29, 5.5, 43.63], [-4.29, -0.58, 42.66], [-3.05, 1.75, 41.83], [-5.19, 8.16, 41.66], [-5.48, 3.01, 40.69], [-7.45, 8.88, 40.46], [-4.4, 5.79, 39.68], [-2.72, 0.74, 39.45], [-6.67, 6.52, 38.48], [-5.16, 1.99, 38.3], [-3.92, 4.32, 37.48], [-7.56, 9.18, 36.5], [-5.15, 8.06, 35.68], [-3.02, 1.65, 35.51], [-6.37, 5.6, 34.53], [-4.4, -0.28, 34.3], [-3.81, 4.03, 33.52], [-5.48, 9.08, 33.3], [-5.19, 2.09, 32.32], [-6.7, 6.62, 32.15], [-4.29, 5.5, 31.32], [-4.33, -0.57, 30.44], [-3.05, 1.82, 29.6], [-5.2, 8.2, 29.42], [-5.42, 3.0, 28.38], [-7.45, 9.03, 28.24], [-4.55, 5.99, 27.37], [-2.66, 0.63, 27.3], [-6.79, 6.53, 26.09], [-5.1, 2.12, 25.95], [-3.9, 4.52, 25.25], [-3.89, 10.37, 48.94], [-12.47, 5.71, 48.01], [-10.34, -0.65, 48.1], [-2.69, 6.77, 46.82], [-0.82, 1.15, 46.84], [-11.11, 1.66, 45.83], [-12.78, 6.66, 45.63], [-1.52, 3.25, 44.7], [-3.05, 7.86, 44.5], [-11.58, 3.07, 43.63], [-0.64, 0.63, 42.66], [-10.34, -0.68, 41.83], [-12.48, 5.73, 41.66], [-1.83, 4.22, 40.69], [-3.81, 10.1, 40.46], [-11.69, 3.36, 39.68], [-10.01, -1.69, 39.45], [-3.02, 7.73, 38.48], [-1.51, 3.2, 38.3], [-11.21, 1.89, 37.48], [-3.92, 10.4, 36.5], [-12.44, 5.63, 35.68], [-10.31, -0.78, 35.51], [-2.72, 6.81, 34.53], [-0.75, 0.93, 34.3], [-11.1, 1.6, 33.52], [-12.77, 6.65, 33.3], [-1.54, 3.3, 32.32], [-3.06, 7.83, 32.15], [-11.58, 3.07, 31.32], [-0.6, 0.66, 30.48], [-10.37, -0.52, 29.53], [-12.42, 5.7, 29.22], [-1.82, 4.2, 28.42], [-3.96, 10.28, 28.27], [-11.95, 3.9, 27.22], [-10.03, -1.74, 27.22], [-3.34, 7.96, 25.89], [-1.6, 3.34, 25.96], [-11.08, 1.75, 25.08], [-11.18, 7.94, 48.94], [-8.82, 6.93, 48.01], [-6.7, 0.56, 48.1], [-9.98, 4.34, 46.82], [-8.11, -1.28, 46.84], [-7.47, 2.87, 45.83], [-9.13, 7.88, 45.63], [-8.81, 0.82, 44.7], [-10.34, 5.43, 44.5], [-7.93, 4.28, 43.63], [-7.93, -1.8, 42.66], [-6.69, 0.54, 41.83], [-8.83, 6.95, 41.66], [-9.12, 1.79, 40.69], [-11.1, 7.67, 40.46], [-8.05, 4.57, 39.68], [-6.36, -0.48, 39.45], [-10.31, 5.3, 38.48], [-8.8, 0.77, 38.3], [-7.57, 3.11, 37.48], [-11.21, 7.97, 36.5], [-8.8, 6.85, 35.68], [-6.67, 0.44, 35.51], [-10.01, 4.38, 34.53], [-8.05, -1.5, 34.3], [-7.45, 2.82, 33.52], [-9.13, 7.86, 33.3], [-8.83, 0.87, 32.32], [-10.35, 5.4, 32.15], [-7.93, 4.28, 31.32], [-7.94, -1.78, 30.35], [-6.73, 0.62, 29.52], [-8.91, 6.99, 29.38], [-9.14, 1.7, 28.33], [-11.18, 7.89, 28.1], [-8.33, 5.03, 27.57], [-6.27, -0.46, 27.19], [-10.35, 5.48, 25.92], [-8.76, 0.62, 25.96], [-7.51, 3.0, 25.41]], "largest_force_eV_per_A": 0.015}, "notes_on_the_results": {"warnings": ["BeSe's bare levels, and so the dipole, are those of its partly filled plane, and may be far from a real surface's. So may the line-up, where the crystals hardly bond.", "The joined cell has rearranged, moving an atom of Be in BeSe by 1.9 Å, and another search could end elsewhere."]}, "run_times": ["structure search with the learned potential PET-MAD and D3 (260 atoms): 598 s on 16 vCPUs (Intel Xeon).", "r²SCAN+rVV10 potentials and edges of a bulk crystal in our DFT code, 2 runs (2 to 20 atoms): 5 to 27 s each on 16 vCPUs (AMD EPYC, Intel Xeon).", "HSE06 band edges of a bulk crystal in our DFT code, 2 runs (2 to 20 atoms): 9 to 43 s each on 16 vCPUs (AMD EPYC).", "r²SCAN+rVV10 relaxation of a slab in our DFT code, 5 runs (120 to 260 atoms): 172 to 1,333 s each on 16 vCPUs (AMD EPYC).", "r²SCAN+rVV10 single point of a slab in our DFT code, 5 runs (120 to 260 atoms): 59 to 444 s each on 16 vCPUs (AMD EPYC, Intel Xeon)."]}